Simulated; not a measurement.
{"formula": "Rb2HgF5", "space_group": "C2/c", "property": "orbital make-up of the electronic states", "method": {"name": "r²SCAN, with Löwdin's projections of the states", "program": "our DFT code", "known_error": "In our tests on 61 crystals, our DFT code and VASP agreed within 0.05 eV on a centre and 1 point on a share nine times in ten, but another choice of orbitals often changes a share by 10 to 60% of itself, and typically moves a centre by 0.1 eV, or by 0.3 for an early metal's d and 0.7 for a metal's p."}, "notes": ["Our DFT code projects the states on free atoms' orbitals, made orthogonal by Löwdin's method, and our own script averages over energy, so counts and shares are approximate.", "A shell's centre is the mean energy of the middle 80% of its filled states, over all its element's atoms, and its marks are the means around their 10% and 90% points. Its count includes its share of the bonds, so a formally empty shell has one too.", "What a shell has below the lowest energy that is counted, as in the 2s bands of N, O and F, is left out, so its count can be short.", "Energies are from the valence-band top, and states are counted down to −12 eV, or −17 for Rb 4p and Hg 5d. A shell may have gaps between its marks, so its centre is a mean and needn't be a level. Weight in a distant band can pull a mark far out, and the centre too.", "The shares of the highest filled and the lowest empty state are means over any states that are degenerate with them. Those within 0.3 eV can differ, since a flatter band nearby can outweigh that state.", "The rest of the states lies in shells that aren't named, such as most elements' outer s, or in no orbital, as between the atoms. Most metals' empty p shells aren't projected on, so their neighbours' counts and shares take in part of that weight.", "These states are calculated without spin–orbit coupling, which would split Hg 5d and Rb 4p.", "The remaining notes are on the crystal's structure and ground state.", "r²SCAN can choose the wrong magnetic order, or give one to a crystal that really has none."], "caution": "The crystal's structure or ground state is in some doubt; see the notes after the results.", "values": {"filled_shells": {"Rb 4p": {"electrons_per_atom": 6.0, "centre_eV": -8.27, "lower_mark_eV": -8.5, "upper_mark_eV": -8.0}, "Hg 5d": {"electrons_per_atom": 9.5, "centre_eV": -5.27, "lower_mark_eV": -6.5, "upper_mark_eV": -1.7}, "F 2p": {"electrons_per_atom": 5.7, "centre_eV": -2.48, "lower_mark_eV": -4.9, "upper_mark_eV": -1.2}}, "shares_within_0.3_eV_of_the_valence_band_top_percent": {"F 2p": 75, "Hg 5d": 24, "the rest": 2}, "shares_within_0.3_eV_of_the_conduction_band_bottom_percent": {"F 2p": 63, "Hg 5d": 34, "the rest": 2}, "shares_of_the_highest_filled_state_percent": {"F 2p": 74, "Hg 5d": 25, "the rest": 1}, "shares_of_the_lowest_empty_state_percent": {"F 2p": 63, "Hg 5d": 34, "the rest": 3}}, "structure": {"cell": {"a": 12.609, "b": 6.118, "c": 9.027, "beta": 110.01}, "sites": [["Rb", "8f", 0.1635, 0.459, 0.3314], ["Hg", "4a", 0, 0, 0], ["F", "4e", 0, 0.1298, 0.25], ["F", "8f", 0.1234, 0.2438, 0.5902], ["F", "8f", 0.1321, 0.2193, 0.0354]], "relaxed_in": "r²SCAN", "starting_structure": "a guess, made by putting other elements into another crystal's structure, and relaxing or resizing it with learned potentials"}, "ground_state": {"method": "r²SCAN", "program": "our DFT code", "energy_above_hull_meV_per_atom": 0, "magnetic_order": "antiferromagnetic"}, "notes_on_the_results": {"notes": ["The highest energy at which Rb 4p holds most of the states is −8.09 eV, and the next band begins 1.00 eV above that.", "The remaining notes are on the crystal's structure and ground state.", "The ground state's band edges weren't searched for again with spin–orbit coupling, so its gap with that may be too wide.", "In r²SCAN, a gap as narrow as this crystal's is often half the real one, or less."]}, "run_times": {"this_property": ["Our DFT code, r²SCAN single point with density of states (32 atoms, 60 k-points, 315-point k-mesh for the density of states, spin-polarised): 19 min on 16 vCPUs (Intel Xeon)."]}}